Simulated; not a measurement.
{"title": "Diffusion of S through TaC, as an interstitial", "series": ["Light impurities in TaC, between the sites", "S in conducting carbides, between the sites"], "method": "Plane-wave PAW DFT in VASP 6.6.1, in a neutral periodic cell of the ideal crystal, of fixed size, with no spin–orbit coupling. The supercells have no spin, though PBEsol tested the guest's main structures for a moment. The learned potentials PET-OMat-S 1.0 and PET-MAD-S 1.6 proposed structures and shaped the optimiser's steps, and give none of the values. r²SCAN relaxed them with quicker settings: a coarse 2×2×2 k-mesh, a smearing of 0.2 eV, a cutoff of 400 eV, and softer PAW datasets, some with fewer semicore shells. Those also gave the guest's force constants, by central differences with the host held still. Its final energies are single points at 500 eV, with the recommended or harder datasets, on a 5×5×5 mesh in the coarse mesh's density (Harris's energy), extrapolated from a smearing of 0.1 eV to none. For those each structure was given any symmetry that it had within 0.1 Å, and stretched to those datasets' lattice, which was relaxed at 800 eV. r²SCAN+rVV10, PBEsol and RPBE gave single points at those structures on the coarse mesh, stretched to each one's own lattice (for r²SCAN+rVV10 only to first order, by the pressure), and take r²SCAN's correction for the mesh and its force constants. Each relaxed its own gases and elements.", "search": "Between them the potentials found 33 forms and tried 180 paths. r²SCAN's runs on those that could matter numbered 41 for single points, 5 for relaxations and 3 for searches for saddles. Each new saddle that converged was followed down to its ends. Twenty random cases were searched again, harder and from another seed but with the same potentials. They gave no path that was over 0.02 eV (1%) lower. The guest may push out a host atom that stays near, but the crystal has no other defect. In a real film, grain boundaries are often much faster than the lattice.", "definitions": "A migration barrier is the highest saddle of the lowest path found on which the guest can travel without end in those directions, over its lowest form. Directions are on the conventional cell's three axes. The diffusivity is a lone interstitial's, from harmonic transition-state theory for each hop found, summed over the crystal's network of them. It counts only the guest's own vibrations, and leaves out the host's, tunnelling, recrossing, expansion, melting and changes of phase. The theory fails where a barrier is under a few kT, and an error of 0.1 eV is 0.75 decades at 400 °C. The activation energy and D₀ are those of the tangent to ln D against 1/kT. The permeability is the interstitials' steady flux times a film's thickness, with 1 bar of each named gas on one side and no guest on the other. It assumes a dilute solution, surfaces in equilibrium with the gases, and that no compound of the guest forms, so under a reactive gas it's only a coefficient, to be scaled down to the guest's real activity. A relaxation volume is the defect's swelling of the crystal at a fixed shape: the rise in the cell's pressure times its volume, over the bulk modulus for an even scaling of the perfect crystal. A free crystal's can differ much where the crystal is anisotropic or its atoms shift under pressure, and a small one even in sign. The strain energy is roughly what the even swelling would release, and hasn't been taken off.", "known_errors": "We found no sound measurement for this sort of guest and host, so these values are unchecked. In tests, a still finer mesh moved barriers by up to 0.04 eV (3%) in eight cases, harder datasets at 600 eV by up to 0.01 eV (1%) in six, and a self-consistent density by as much in five. The fine mesh's own correction can be 0.2 eV (about 10%), so the path that the coarse one chose may not be quite the lowest. The cell's size wasn't tested. Relaxation volumes come from the coarse mesh, and were up to 12% off for five interstitials, and probably about 20% for copper's vacancy, though one doubtful test gave 50%. A hop that seemed to lie well under the highest had only one single point, which can miss its top.", "doubts": ["Some of these results are doubtful; see the notes after them."], "host": {"name": "TaC", "structure": "rock salt", "space_group": "Fm-3m (225)", "r²SCAN lattice constants, Å": [4.467, 4.467, 4.467], "r²SCAN bulk modulus, under a uniform stretch with no relaxation, GPa": 339, "supercell": "128 sites, about 13 Å or more from their images", "formation energy, eV per atom": {"r²SCAN": -0.72, "r²SCAN+rVV10": -0.72, "PBEsol": -0.67, "RPBE": -0.64}, "r²SCAN mean Bader charges, e": {"Ta": 1.94, "C": -1.94}}, "traps": "In r²SCAN, the C vacancy binds this guest by 5.89 eV. In r²SCAN, the Ta vacancy binds this guest by 4.12 eV. That vacancy isn't a plain one: with the guest a host atom leaves its site. With vacancies in equilibrium, r²SCAN has at most about 10^-39 of the guests as interstitials at 400 °C. So a measured diffusivity would be that much lower, unless the guest moves faster with vacancies, which wasn't calculated. Such traps lower the effective diffusivity, but not the steady permeation by interstitials.", "values": {"migration barrier in all three dimensions, eV": {"static": {"r²SCAN": 3.06, "r²SCAN+rVV10": 3.05, "PBEsol": 2.74, "RPBE": 2.78}, "with zero-point energies": {"r²SCAN": 3.05, "r²SCAN+rVV10": 3.04, "PBEsol": 2.74, "RPBE": 2.78}}, "agreement": "r²SCAN, r²SCAN+rVV10, PBEsol and RPBE put the lowest static barrier from 2.74 to 3.06 eV, a spread of 10% of r²SCAN's value.", "diffusivity": {"log₁₀ D, with D in m²/s": {"100 °C": {"r²SCAN": -48.6, "r²SCAN+rVV10": -48.5, "PBEsol": -44.4, "RPBE": -44.9}, "400 °C": {"r²SCAN": -30.2, "r²SCAN+rVV10": -30.1, "PBEsol": -27.8, "RPBE": -28.1}, "800 °C": {"r²SCAN": -21.6, "r²SCAN+rVV10": -21.6, "PBEsol": -20.2, "RPBE": -20.3}}, "activation energy at 400 °C, eV": {"r²SCAN": 3.06, "r²SCAN+rVV10": 3.05, "PBEsol": 2.75, "RPBE": 2.79}, "log₁₀ D₀ at 400 °C, with D₀ in m²/s": {"r²SCAN": -7.3, "r²SCAN+rVV10": -7.3, "PBEsol": -7.3, "RPBE": -7.3}}, "log₁₀ of the permeability, in atoms m⁻¹ s⁻¹": {"under S₂": {"100 °C": {"r²SCAN": -110.6, "r²SCAN+rVV10": -108.8, "PBEsol": -104.5, "RPBE": -109.4}, "400 °C": {"r²SCAN": -53.6, "r²SCAN+rVV10": -52.6, "PBEsol": -50.2, "RPBE": -52.9}, "800 °C": {"r²SCAN": -27.1, "r²SCAN+rVV10": -26.5, "PBEsol": -25.0, "RPBE": -26.7}}, "under H₂S and H₂": {"100 °C": {"r²SCAN": -118.5, "r²SCAN+rVV10": -116.6, "PBEsol": -114.4, "RPBE": -116.7}, "400 °C": {"r²SCAN": -56.9, "r²SCAN+rVV10": -55.9, "PBEsol": -54.7, "RPBE": -56.0}, "800 °C": {"r²SCAN": -28.3, "r²SCAN+rVV10": -27.6, "PBEsol": -26.9, "RPBE": -27.7}}}}, "the lowest form, in r²SCAN": {"form": "The guest is on a site of C, 0.06 Å from its centre. Site with no atom of its own within 0.7 Å: C (3.2 Å from the guest). An atom of C (2.4 Å from the guest) lies off the sites, or shares one. An atom of C (3.7 Å from the guest) lies off the sites, or shares one.", "guest's nearest atoms' distances, Å": {"C": [2.36], "Ta": [2.42, 2.42, 2.45, 2.45, 2.54, 2.54]}, "guest's Bader charge, e": -1.21, "guest's Bader volume, Å³": 15.3, "quanta of the guest's vibrations, meV": [44, 49, 49], "relaxation volume, Å³": 20.7, "strain energy of the fixed cell, eV": 0.32, "atoms around the guest (x y z from it, Å)": "C 1.67 0.00 -1.67; Ta -2.42 0.00 -0.01; Ta 0.01 0.00 2.42; Ta 0.03 2.45 -0.03; Ta 0.03 -2.45 -0.03; Ta -0.18 0.00 -2.53; Ta 2.53 0.00 0.18; C -2.20 0.00 2.20; C -2.20 -2.24 -0.04; C 0.04 -2.24 2.20; C -2.20 2.24 -0.04; C 0.04 2.24 2.20; C 0.01 2.25 -2.28; C 2.28 2.25 -0.01; C 0.01 -2.25 -2.28; C 2.28 -2.25 -0.01; C -2.27 0.00 -2.27; C 2.27 0.00 2.27"}, "the highest saddle for travel in all three dimensions, in r²SCAN": {"on a hop in which": "the guest moves 1.68 Å and an atom of C moves 1.26 Å", "form": "The guest lies 1.55 Å from the nearest site, which is one of C.", "guest's nearest atoms' distances, Å": {"C": [1.77, 2.27, 2.27, 2.27], "Ta": [2.23, 2.23, 2.23]}, "guest's Bader charge, e": -0.52, "guest's Bader volume, Å³": 11.0, "quanta of the guest's vibrations across the path, meV": [63, 63], "relaxation volume, Å³": 20.1, "strain energy of the fixed cell, eV": 0.3, "atoms around the guest (x y z from it, Å)": "C 1.02 -1.02 1.02; Ta -1.62 -1.08 1.08; Ta 1.08 -1.08 -1.62; Ta 1.08 1.62 1.08; C -1.45 -0.98 -1.45; C -1.45 1.45 0.98; C 0.98 1.45 -1.45; Ta -1.43 1.43 -1.43; Ta 0.94 -3.19 0.94; Ta 0.94 -0.94 3.19; Ta 3.19 -0.94 0.94"}, "path": {"about": "These hops can be repeated without end, with any steps between forms that differ by under 0.35 Å, which are taken to have no barrier and aren't listed. Energies here are r²SCAN's with the quicker settings, which can be 0.1 eV or more off, over form A, which is the lowest. A form with no energy wasn't fully relaxed in DFT, and its shape may be a learned potential's.", "forms": {"A": {"energy, eV": 0.0, "form": "The guest is on a site of C, 0.06 Å from its centre. Site with no atom of its own within 0.7 Å: C (3.2 Å from the guest). An atom of C (2.4 Å from the guest) lies off the sites, or shares one. An atom of C (3.7 Å from the guest) lies off the sites, or shares one.", "guest's nearest atoms' distances, Å": {"C": [2.36], "Ta": [2.42, 2.42, 2.45, 2.45, 2.54, 2.54]}}, "B": {"energy, eV": null, "form": "The guest is on a site of C, 0.03 Å from its centre. Site with no atom of its own within 0.7 Å: C (3.1 Å from the guest). An atom of C (2.7 Å from the guest) lies off the sites, or shares one. An atom of C (3.6 Å from the guest) lies off the sites, or shares one.", "guest's nearest atoms' distances, Å": {"Ta": [2.47, 2.47, 2.48, 2.5, 2.51, 2.52], "C": [2.72, 3.12, 3.12, 3.15, 3.15, 3.15, 3.15, 3.16, 3.16, 3.16, 3.18]}}, "C": {"energy, eV": null, "form": "The guest is on a site of C, 0.14 Å from its centre. An atom of C (2.4 Å from the guest) lies off the sites, or shares one.", "guest's nearest atoms' distances, Å": {"C": [2.36, 3.04], "Ta": [2.39, 2.39, 2.42, 2.48, 2.49, 2.55]}}, "D": {"energy, eV": null, "form": "The guest is on a site of C, 0.25 Å from its centre. An atom of C (1.7 Å from the guest) lies off the sites, or shares one.", "guest's nearest atoms' distances, Å": {"C": [1.66]}}, "E": {"energy, eV": null, "form": "The guest lies 1.93 Å from the nearest site, which is one of Ta.", "guest's nearest atoms' distances, Å": {"C": [2.09, 2.09, 2.1, 2.1], "Ta": [2.25, 2.25, 2.25, 2.25]}}}, "hops": [{"from": "A", "to": "B", "top, eV": null, "note": "No saddle was shown to join these forms. The path is a learned potential's or a straight one, which DFT checked only by single points."}, {"from": "B", "to": "C", "top, eV": null, "note": "No saddle was shown to join these forms. The path is a learned potential's or a straight one, which DFT checked only by single points."}, {"from": "C", "to": "D", "top, eV": null, "note": "No saddle was shown to join these forms. The path is a learned potential's or a straight one, which DFT checked only by single points."}, {"from": "D", "to": "E", "in which": "the guest moves 1.68 Å and an atom of C moves 1.26 Å", "top, eV": 3.08}, {"from": "E", "to": "D", "in which": "the guest moves 1.68 Å and an atom of C moves 1.26 Å", "top, eV": 3.08}, {"from": "D", "to": "C", "top, eV": null, "note": "No saddle was shown to join these forms. The path is a learned potential's or a straight one, which DFT checked only by single points."}, {"from": "C", "to": "B", "top, eV": null, "note": "No saddle was shown to join these forms. The path is a learned potential's or a straight one, which DFT checked only by single points."}, {"from": "B", "to": "A", "top, eV": null, "note": "No saddle was shown to join these forms. The path is a learned potential's or a straight one, which DFT checked only by single points."}]}, "notes_on_the_results": {"doubts": ["The fixed cell holds 0.32 eV of strain with the lowest interstitial, and in a larger one its energy would probably be lower by half of that or more.", "The fixed cell holds 0.30 eV of strain with the highest saddle, and in a larger one its energy would probably be lower by half of that or more."]}, "run_times": ["a perfect crystal, relaxed in r²SCAN in VASP, 4 runs (1 to 2 atoms): 60 to 200 s each on 32 vCPUs (AMD EPYC).", "a perfect crystal, relaxed in PBEsol in VASP, 3 runs (1 to 2 atoms): 45 to 65 s each on 32 vCPUs (AMD EPYC, Intel Xeon).", "a perfect crystal, relaxed in RPBE in VASP, 3 runs (1 to 2 atoms): 35 to 79 s each on 32 vCPUs (AMD EPYC, Intel Xeon).", "a perfect crystal, relaxed in r²SCAN+rVV10 in VASP, 3 runs (1 to 2 atoms): 43 to 73 s each on 32 vCPUs (AMD EPYC).", "a reference gas, relaxed in r²SCAN in VASP, with its vibrations, 3 runs (2 to 3 atoms): 197 to 384 s each on 16 vCPUs (AMD EPYC).", "a reference gas, relaxed in PBEsol in VASP, with its vibrations, 3 runs (2 to 3 atoms): 159 to 232 s each on 16 vCPUs (AMD EPYC).", "a reference gas, relaxed in RPBE in VASP, with its vibrations, 3 runs (2 to 3 atoms): 90 to 222 s each on 16 vCPUs (AMD EPYC, Intel Xeon).", "a reference gas, relaxed in r²SCAN+rVV10 in VASP, with its vibrations, 3 runs (2 to 3 atoms): 550 to 1,131 s each on 16 vCPUs (AMD EPYC, Intel Xeon).", "single points in r²SCAN and r²SCAN+rVV10 in VASP, with Bader charges by critic2, and r²SCAN's levels on the fine mesh, 3 runs (128 to 129 atoms): 4,318 to 4,831 s each on 32 vCPUs (AMD EPYC, Intel Xeon).", "a PBEsol single point in VASP, on the coarse mesh, 3 runs (128 to 129 atoms): 772 to 874 s each on 16 vCPUs (AMD EPYC, Intel Xeon).", "a RPBE single point in VASP, on the coarse mesh, 3 runs (128 to 129 atoms): 942 to 1,470 s each on 16 vCPUs (AMD EPYC, Intel Xeon).", "a search for forms and paths with the learned potential PET-OMat-S 1.0, which only proposes structures (129 atoms): 2,364 s on 8 vCPUs (AMD EPYC).", "a search for forms and paths with the learned potential PET-MAD-S 1.6, which only proposes structures (129 atoms): 4,118 s on 8 vCPUs (AMD EPYC).", "the choice of the next runs, with any further paths from the learned potential PET-OMat-S 1.0, 6 runs: 9 to 21 s each on 4 vCPUs (AMD EPYC, Intel Xeon).", "a r²SCAN single point in VASP, to screen a proposed structure, 41 runs (129 atoms): 474 to 1,265 s each on 16 vCPUs (AMD EPYC, Intel Xeon).", "a r²SCAN relaxation in VASP, with the guest's force constants, 5 runs (129 atoms): 2,058 to 4,965 s each on 32 vCPUs (AMD EPYC, Intel Xeon).", "a r²SCAN search for a saddle in VASP, with the guest's force constants and a descent to its ends, 2 runs (129 atoms): 5,587 to 7,248 s each on 32 vCPUs (AMD EPYC).", "a r²SCAN search for a saddle in VASP, from an elastic band, with the guest's force constants and a descent to its ends (129 atoms): 14,373 s on 32 vCPUs (AMD EPYC).", "PBEsol single points in VASP, with and without spin, 2 runs (129 atoms): 1,617 to 1,629 s each on 16 vCPUs (AMD EPYC)."]}